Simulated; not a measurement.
{"title": "Ordered monolayers of R–PO(OH)₂ (R = butyl) on bare RuAl(110)", "method": "Plane-wave PAW DFT in VASP 6.6.1, at 0 K with no vibrations. rev-vdW-DF2 relaxed the structures, and r²SCAN+rVV10, optB88-vdW and BEEF-vdW are single points on those. The three vdW-DFs use VASP's recommended PAW datasets at 500 eV, and r²SCAN+rVV10 harder ones at 600 eV. The single points have real-space projectors, a dipole correction and on a metal a finer mesh of k-points than the relaxations. Smearing is Gaussian, of 0.15 eV on a metal and otherwise 0.03, and energies are extrapolated to none. At each density, rigid molecules with extended chains were packed from random starts, the learned potential PET-MAD-S with D3 relaxed and varied the best of those, and DFT relaxed the lowest few. The free molecule is the lowest of up to four conformers, with its chain extended. A second search on the potential began from the lowest arrangements of the heads and their protons that it had found with ethyl tails. Where a layer seemed to lie too high it had a further start, which was built from a like layer with another tail or on a like face, or came from a longer search on the potential.", "known_errors": "This kind of calculation missed our marks against measured monolayers, each of which was compared at its measured density, or else at the one with the lowest energy per molecule. For 33 layers the change of work function was off by 0.5 to 0.6 eV (69 to 87%, by the functional), mostly too negative, which is about as poor as guessing one value. Only 8 of those were measured from a clean face, and there rev-vdW-DF2 was off by 0.4 eV (56%). The tilts of 22 were off by 23° (109%), mostly too large. The thicknesses of 13 were off by 18%, and the densities of 18 by 19%, both mostly too small. The energies are unchecked. A second, harder search of 55 random layers found a packing over 0.1 eV lower for 3 of them, by up to 0.3 eV (16%). It moved their changes of work function, which depend strongly on the packing, by about 0.14 eV (12%) on average, and by up to 1.6 eV. Finer k-points moved 16 layers' energies by at most 0.02 eV (0.3% on average). The layer is a perfect crystal with at most three molecules in its cell, on a flat face. So small a cell can space the heads unevenly, which overstates a layer's crowding. A real layer has disordered chains, domains and pinholes, and may rebuild the face, as thiolates do on Cu, Ag and Au by binding adatoms. The search started from the stated form of the head, with acidic protons free to move, so another form may be lower. No barrier to forming the layer, or to its falling apart, was calculated. The energies leave out the entropy that a gas loses on binding, and any solvent, so they don't by themselves say which density forms. ", "face": {"name": "bare RuAl(110)", "made": "The slab was cut from the bulk crystal, with 4 atomic layers. The lowest 2 are held at the bulk's places. It keeps the lattice constants of r²SCAN+rVV10, and was relaxed again in each layer's own cell.", "caveat": "In r²SCAN+rVV10 this slab is slightly lower with weak magnetic moments, which may be an artefact of the functional."}, "molecule": {"formula": "C₄H₁₁O₃P", "smiles": "OP(=O)(O)CCCC", "R": "butyl"}, "equation": "R–PO(OH)₂ → RPO₃H* + ½ H₂", "notation": "* marks what is on the face, and a negative energy is downhill from the clean face and the gas. A tilt is from the face's normal, and the thickness runs from the clean face's highest atom to each molecule's highest, both other than H, and is averaged over the cell's molecules. The change of work function is that of the vacuum level over the face, against that under the slab.", "layers": [{"molecules_per_nm²": 3.99, "area_per_molecule_Å²": 25.1, "molecules_in_the_cell": 1, "k_points": "7×10", "energy_of_the_equation_per_molecule_eV": {"rev-vdW-DF2": -2.22, "r²SCAN+rVV10": -2.34, "optB88-vdW": -2.48, "BEEF-vdW": -1.7}, "energy_per_area_in_rev-vdW-DF2_eV_per_nm²": -8.8, "change_of_work_function_eV": {"rev-vdW-DF2": -1.06, "r²SCAN+rVV10": -1.07, "optB88-vdW": -1.02, "BEEF-vdW": -0.95}, "work_function_of_the_clean_slab_eV": {"rev-vdW-DF2": 4.95, "r²SCAN+rVV10": 4.8, "optB88-vdW": 4.91, "BEEF-vdW": 4.9}, "tilt_of_each_tail_degrees": [49], "thickness_Å": 6.8, "gauche_bonds_within_the_cell's_tails": 0, "each_molecule's_bonds_to_the_face_Å": ["O–Al 1.89, O–Ru 2.22"], "packings_relaxed_with_the_potential": 240, "DFT's_other_packings_above_it_eV_per_molecule": [0.08, 0.09, 0.14]}, {"molecules_per_nm²": 3.19, "area_per_molecule_Å²": 31.3, "molecules_in_the_cell": 2, "k_points": "4×8", "energy_of_the_equation_per_molecule_eV": {"rev-vdW-DF2": -2.26, "r²SCAN+rVV10": -2.36, "optB88-vdW": -2.52, "BEEF-vdW": -1.81}, "energy_per_area_in_rev-vdW-DF2_eV_per_nm²": -7.2, "change_of_work_function_eV": {"rev-vdW-DF2": -1.37, "r²SCAN+rVV10": -1.39, "optB88-vdW": -1.34, "BEEF-vdW": -1.25}, "work_function_of_the_clean_slab_eV": {"rev-vdW-DF2": 4.96, "r²SCAN+rVV10": 4.82, "optB88-vdW": 4.92, "BEEF-vdW": 4.91}, "tilt_of_each_tail_degrees": [83, 57], "thickness_Å": 5.7, "gauche_bonds_within_the_cell's_tails": 0, "each_molecule's_bonds_to_the_face_Å": ["O–Al 1.88, O–Al 1.90", "O–Ru 2.22, O–Ru 2.23"], "packings_relaxed_with_the_potential": 236, "DFT's_other_packings_above_it_eV_per_molecule": [0.09, 0.09, 0.09, 0.17]}], "between_the_densities": {"molecules_per_nm²_with_the_lowest_energy_per_molecule": {"rev-vdW-DF2": 3.19, "r²SCAN+rVV10": 3.19, "optB88-vdW": 3.19, "BEEF-vdW": 3.19}, "one_density_is_within_0.05_eV_of_the_lowest_in_every_method": true, "energy_of_each_added_molecule_eV": {"from 3.19 to 3.99 per nm²": {"rev-vdW-DF2": -2.0, "r²SCAN+rVV10": -2.3, "optB88-vdW": -2.3, "BEEF-vdW": -1.3}}, "note": "An added molecule's energy is a small difference between two layers, which magnifies their errors several times."}, "structure_of_one_layer": {"molecules_per_nm²": 3.99, "cell_Å": [[5.954, 0.0, 0.0], [0.0, 4.21, 0.0], [0.0, 0.0, 36.0]], "atoms_Å": ["Ru 2.98 2.10 1.00 held", "Al 4.47 0.00 1.00 held", "Ru 2.98 0.00 3.10 held", "Al 4.47 2.10 3.10 held", "Ru 2.96 2.11 5.23", "Al 4.45 0.00 5.18", "Ru 3.00 0.02 7.35", "Al 4.45 2.11 7.28", "Ru 0.00 2.10 1.00 held", "Al 1.49 0.00 1.00 held", "Ru 0.00 0.00 3.10 held", "Al 1.49 2.10 3.10 held", "Ru 0.02 2.10 5.22", "Al 1.51 0.00 5.21", "Ru -0.01 0.01 7.23", "Al 1.47 2.10 7.48", "O 1.14 2.39 9.32", "P 2.11 3.12 10.29", "O 2.95 4.19 9.57", "O 3.08 2.07 10.96", "C 1.15 3.90 11.58", "C 0.18 3.00 12.37", "C -0.74 3.83 13.26", "C -1.70 3.01 14.11", "H 3.14 1.20 10.39", "H 0.58 4.68 11.05", "H 1.85 4.42 12.26", "H 0.76 2.29 12.99", "H -0.43 2.41 11.67", "H -1.32 4.52 12.61", "H -0.13 4.48 13.91", "H -2.36 3.66 14.71", "H -2.34 2.37 13.48", "H -1.16 2.36 14.82"]}, "run_times": ["rev-vdW-DF2 relaxation of a molecule in VASP, with the learned potential PET-MAD-S choosing the steps, 4 runs (19 atoms): 325 to 1,616 s each on 32 vCPUs (AMD EPYC).", "single points of a molecule in VASP, in rev-vdW-DF2, optB88-vdW, BEEF-vdW (19 atoms): 177 s on 32 vCPUs (Intel Xeon).", "single points of a molecule in VASP, in r²SCAN+rVV10 (19 atoms): 283 s on 32 vCPUs (AMD EPYC).", "rev-vdW-DF2 relaxation of a molecule in VASP, with the learned potential PET-MAD-S choosing the steps (2 atoms): 160 s on 8 vCPUs (AMD EPYC).", "single points of a molecule in VASP, in rev-vdW-DF2, optB88-vdW, BEEF-vdW (2 atoms): 206 s on 8 vCPUs (AMD EPYC).", "single points of a molecule in VASP, in r²SCAN+rVV10 (2 atoms): 183 s on 8 vCPUs (AMD EPYC).", "search over packings with the learned potential PET-MAD-S and D3, 6 runs (28 to 34 atoms): 119 to 198 s each on 16 vCPUs (AMD EPYC, Intel Xeon).", "rev-vdW-DF2 relaxation in VASP, with the learned potential PET-MAD-S choosing the steps, 10 runs (16 to 40 atoms): 438 to 2,068 s each on 16 vCPUs (AMD EPYC, Intel Xeon).", "single points in VASP, in rev-vdW-DF2, optB88-vdW, BEEF-vdW, 6 runs (16 to 40 atoms): 1,191 to 4,123 s each on 16 vCPUs (AMD EPYC, Intel Xeon).", "single points in VASP, in r²SCAN+rVV10, 4 runs (16 to 76 atoms): 1,469 to 4,243 s each on 32 vCPUs (AMD EPYC, Intel Xeon).", "single points in VASP, in rev-vdW-DF2, with spin (34 atoms): 937 s on 16 vCPUs (AMD EPYC).", "search over packings with the learned potential PET-MAD-S and D3, 6 runs (64 to 76 atoms): 296 to 584 s each on 32 vCPUs (AMD EPYC, Intel Xeon).", "rev-vdW-DF2 relaxation in VASP, with the learned potential PET-MAD-S choosing the steps, 5 runs (76 atoms): 1,057 to 1,981 s each on 32 vCPUs (AMD EPYC, Intel Xeon).", "single points in VASP, in rev-vdW-DF2, optB88-vdW, BEEF-vdW, 2 runs (76 atoms): 3,505 to 4,227 s each on 32 vCPUs (AMD EPYC).", "single points in VASP, in rev-vdW-DF2, with spin (76 atoms): 963 s on 32 vCPUs (AMD EPYC)."]}